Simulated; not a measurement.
{"property": "nucleation of a metal on a surface: a small cluster, flat against heaped", "metal": "Pt", "atoms": 2, "substrate": "Ti(0001)", "series": ["Pt clusters on Ti(0001), by the number of atoms", "Clusters of 2 atoms on Ti(0001), by the metal", "Clusters of 2 Pt atoms, by the substrate"], "slab": "The slab was cut from the bulk crystal, and its lowest 32 atoms are held. Its cell has 64 atoms.", "method": "Plane-wave PAW DFT, with a dipole correction, a 3×3 k-mesh and 0.15 eV of Gaussian smearing, from which the energies are extrapolated to none. PBEsol (cutoff 420 eV) chose the structures. r²SCAN+rVV10 (570 eV) and RPBE (420 eV) relaxed those again wherever they give a value, with no wider search. Each of these has its own lattice constant, with r²SCAN+rVV10's c/a. In the DFT code each final energy had a search for lower electronic states with collinear spins, which doesn't try every magnetic order. There is no spin–orbit, zero-point or thermal term, and no vibrations were calculated. The free atom is in each method's lowest state, which needn't be the real atom's.", "search": "The learned potentials PET-MAD-S v1.6.0 and PET-OMat-S v1.0.0 (with D3) relaxed 200 random, grown and altered starts, and any that split or came within 4.3 Å of its periodic image was dropped. PBEsol at 420 eV on a 2×2 k-mesh shifted off Γ began to relax 8 of their low structures, and went on with 6, of which 2 had the full settings. A potential also chose some of the relaxations' steps, but every structure here ends on DFT's own forces (at most 0.06 eV/Å, or 0.08 in the other relaxed methods).", "definitions": "A cluster is heaped if an atom sits on top of others, or stands over 1.2 Å above one and clearly further from the slab, so an upright one counts. Any other is called flat, and can be tilted, puckered or even three-dimensional. Either may be a saddle. One under which a bond of the slab has parted counts apart, as reacted. Reactions, alloying and defects weren't searched for. But for their difference, the energies are of the lower of flat and heaped, and a positive binding is a gain.", "known_errors": "This method missed our own marks against measurements. In r²SCAN+rVV10, dimers' binding on metals had a median error of 47% (0.09 eV; always guessing the measured median gives 34%), too strong in 6 of 14, with the right sign in 10 of 11 changes over 0.1 eV. Lone atoms' binding, nearly all on metals, had a median error of 26% (0.53 eV; always guessing the measured median gives 15%), too strong in 21 of 26, with the right sign in 48 of 62 changes over 0.1 eV. Whether the flat cluster of six is the lower gave the observed wetting in 50 of 59 pairs, and wrongly said 'wets' in 9 and 'does not wet' in 0, while guessing that metals alone are wetted gets 50. No nitride, silica or passivated face was among these. A search of twice the effort from another seed, on 25 random pairs of this sort, ended over 0.1 eV lower for 8 of 129 structures and as much higher for 1 (by at most 1.2 eV, or 11% of that one's binding against free atoms). It found 6 forms that the first hadn't, and missed 3. With a denser mesh (and a metal one layer thicker) or a wider sheet, the binding per atom of 12 clusters of four against free atoms moved by at most 0.09 eV (2%). Heaped less flat moved by at most 0.11 eV (10% of its mean size), but for one case whose new search missed the lowest heap, by 2.0 eV.", "doubts": ["Some of these results are doubtful; see the notes after them."], "energies_eV": {"binding per atom, against lone adatoms": {"PBEsol": -0.07, "r²SCAN+rVV10": 0.1, "RPBE": -0.05}, "binding of the last atom, against a lone adatom": {"PBEsol": -0.14, "r²SCAN+rVV10": 0.21, "RPBE": -0.11}, "energy per atom over the bulk metal": {"PBEsol": -1.42, "r²SCAN+rVV10": -1.19, "RPBE": -1.69}, "binding per atom, against free atoms": {"PBEsol": 7.84, "r²SCAN+rVV10": 7.3, "RPBE": 6.52}}, "agreement_on_the_sign": {"binding per atom, against lone adatoms": "the methods disagree"}, "forms_not_found": {"heaped": "Of the heaped structures that PBEsol followed, 2 became flat."}, "structures_in_PBEsol": {"surface_cell_ang": [[11.6, 0.0], [5.8, 10.05]], "flat": {"shape": "a line", "raised_atoms": 0, "distances_between_neighbours_ang": [2.99], "each_atom's_nearest_in_the_slab_ang": ["Ti 2.42, Ti 2.46, Ti 2.49", "Ti 2.42, Ti 2.46, Ti 2.49"], "heights_over_the_clean_slab's_highest_atom_but_H_ang": [1.76, 1.77], "largest_move_of_a_slab_atom_but_H_ang": 0.12, "atoms'_Hirshfeld_moments_muB": [0.0, 0.0], "moment_of_the_cell_muB": 13.0, "work_function_eV": 4.42, "binding_within_the_cluster_lifted_off_and_frozen_eV": 2.23, "binding_of_that_frozen_cluster_to_the_slab_eV": 13.44, "distance_to_its_periodic_image_ang": 8.6, "atoms_from_its_middle_ang": ["Pt -0.76 -1.29 0.00", "Pt 0.76 1.29 0.00"], "nearest_slab_atoms_ang": ["Ti -2.14 -0.43 -1.79", "Ti -0.69 2.07 -1.77", "Ti 2.29 2.06 -1.76", "Ti -0.64 -3.01 -1.75", "Ti 0.80 -0.46 -1.76"]}}, "lone_adatom": {"binding_against_the_free_atom_eV": {"PBEsol": 7.91, "r²SCAN+rVV10": 7.2, "RPBE": 6.57}, "in_PBEsol": {"each_atom's_nearest_in_the_slab_ang": ["Ti 2.44, Ti 2.44, Ti 2.45"], "heights_over_the_clean_slab's_highest_atom_but_H_ang": [1.72], "largest_move_of_a_slab_atom_but_H_ang": 0.11, "atoms'_Hirshfeld_moments_muB": [0.0], "moment_of_the_cell_muB": 13.9, "work_function_eV": 4.43}}, "free_atom's_unpaired_electrons": {"PBEsol": 2.0, "r²SCAN+rVV10": 2.0, "RPBE": 2.0}, "bulk_metal_cohesive_energy_eV": {"PBEsol": 6.41, "r²SCAN+rVV10": 6.11, "RPBE": 4.83}, "clean_slab_in_PBEsol": {"work_function_eV": 4.47}, "notes_on_the_results": {"doubts": ["Under the lone adatom, the slab's own moment changed by -3 μB in PBEsol.", "Under the flat cluster, the slab's own moment changed by -4 μB in PBEsol.", "The program questioned the state or energy of the lone adatom in PBEsol (unconfirmed_state), the flat cluster in PBEsol (unconfirmed_state), the clean slab in PBEsol (unconfirmed_state) and the free atom in PBEsol (fractionally_occupied_shell).", "The clean slab is magnetic in PBEsol, r²SCAN+rVV10 and RPBE, which may be an artefact, and the energies there include whatever of that magnetism the metal quenches."]}, "run_times": ["search for a cluster's structures on the learned potential PET-MAD-S v1.6.0, 2 runs (65 to 66 atoms): 91 to 373 s each on 8 vCPUs (AMD EPYC, Intel Xeon).", "search for a cluster's structures on the learned potential PET-OMat-S v1.0.0, 2 runs (65 to 66 atoms): 124 to 544 s each on 8 vCPUs (AMD EPYC).", "PBEsol points of a first look at a cluster (first steps chosen on PET-MAD-S v1.6.0, corrected to them), in the DFT code, 5 runs (65 to 66 atoms): 291 to 520 s each on 8 vCPUs (AMD EPYC 9755).", "PBEsol points of a first look at a cluster (first steps chosen on PET-OMat-S v1.0.0, corrected to them), in the DFT code, 7 runs (65 to 66 atoms): 284 to 544 s each on 8 vCPUs (AMD EPYC 9755, Intel Xeon).", "PBEsol points that relax a cluster (first steps chosen on PET-MAD-S v1.6.0, corrected to them), in the DFT code, 2 runs (66 atoms): 481 to 679 s each on 8 vCPUs (AMD EPYC 9755).", "PBEsol points that relax a cluster (first steps chosen on PET-OMat-S v1.0.0, corrected to them), in the DFT code, 4 runs (65 to 66 atoms): 324 to 2,331 s each on 8 vCPUs (AMD EPYC 9755, Intel Xeon).", "PBEsol points that relax a cluster, with the search for lower states (first steps chosen on PET-MAD-S v1.6.0, corrected to them), in the DFT code, 2 runs (65 to 66 atoms): 1,760 to 3,621 s each on 16 vCPUs (AMD EPYC, Intel Xeon).", "PBEsol points that relax a cluster, with the search for lower states (first steps chosen on PET-OMat-S v1.0.0, corrected to them), in the DFT code, 2 runs (65 to 66 atoms): 1,411 to 1,641 s each on 16 vCPUs (AMD EPYC).", "r²SCAN+rVV10 points that relax a cluster, with the search for lower states (first steps chosen on PET-MAD-S v1.6.0, corrected to them), in the DFT code, 2 runs (65 to 66 atoms): 1,108 to 1,495 s each on 16 vCPUs (Intel Xeon, Intel Xeon 6975P-C).", "RPBE points that relax a cluster, with the search for lower states (first steps chosen on PET-MAD-S v1.6.0, corrected to them), in the DFT code, 2 runs (65 to 66 atoms): 660 to 1,293 s each on 16 vCPUs (Intel Xeon).", "PBEsol single points of a cluster lifted off its slab, with the search for lower states, in the DFT code (2 atoms): 43 s on 8 vCPUs (AMD EPYC 9755).", "r²SCAN+rVV10 relaxation of a bulk metal in the DFT code, 2 runs (1 to 2 atoms): 10 to 12 s each on 8 vCPUs (AMD EPYC).", "r²SCAN+rVV10 relaxation of a clean slab (64 atoms): 1,666 s on 16 vCPUs (AMD EPYC).", "PBEsol relaxation of a bulk metal in the DFT code, 2 runs (1 to 2 atoms): 7 to 9 s each on 8 vCPUs (AMD EPYC).", "PBEsol relaxation of a clean slab, 2 runs (64 atoms): 190 to 1,103 s each on 16 vCPUs (AMD EPYC).", "test of whether clusters break a slab's bonds, on the learned potential PET-MAD-S v1.6.0 (68 atoms): 77 s on 4 vCPUs (Intel Xeon).", "test of whether clusters break a slab's bonds, on the learned potential PET-OMat-S v1.0.0 (68 atoms): 80 s on 4 vCPUs (Intel Xeon).", "RPBE relaxation of a bulk metal in the DFT code, 2 runs (1 to 2 atoms): 8 to 9 s each on 8 vCPUs (AMD EPYC).", "RPBE relaxation of a clean slab, 2 runs (64 atoms): 91 to 288 s each on 16 vCPUs (AMD EPYC).", "PBEsol single point of a clean slab, with the search for lower states, in the DFT code (64 atoms): 1,028 s on 16 vCPUs (AMD EPYC).", "PBEsol states of a free atom in the DFT code (1 atoms): 16 s on 8 vCPUs (AMD EPYC).", "r²SCAN+rVV10 single point of a clean slab, with the search for lower states, in the DFT code (64 atoms): 736 s on 16 vCPUs (AMD EPYC).", "r²SCAN+rVV10 states of a free atom in the DFT code (1 atoms): 323 s on 8 vCPUs (AMD EPYC).", "RPBE single point of a clean slab, with the search for lower states, in the DFT code (64 atoms): 314 s on 16 vCPUs (AMD EPYC).", "RPBE states of a free atom in the DFT code (1 atoms): 24 s on 8 vCPUs (AMD EPYC)."]}